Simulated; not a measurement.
{"series": "Thermal ALD on RuAl(110) from Ru(chd)(CO)3", "what_changes": "the co-reactant", "about": "These values are gathered from the members' own records, and the series may have further members that aren't given here. A pair of members is compared in the methods that have both. The methods disagree on it if two put it in opposite orders, each by more than any stated margin, and it's otherwise too close to tell if one is within that margin. Signs are counted likewise. A percentage is null where the mean size is within the margin. Agreement between methods doesn't show that they're right.", "quantities": [{"quantity": "the width of the film's window of self-limited growth up to 400 °C, in K (25 for each temperature in it)", "methods_and_checks": ["Our own mean-field simulations of thermal ALD on one face of the film, every 25 °C from 50 to 650 °C, with rate constants from plane-wave DFT: rev-vdW-DF2's structures and vibrations, and each functional's single points. Doses are 10 Pa of the precursor for 2 s and 100 Pa of each co-reactant for 10 s. optB88-vdW is close kin to rev-vdW-DF2, and RPBE has no dispersion, which can give a molecule a false barrier to landing. The model has only the film's own surface and buries free carbon only where a quantity says so, so it can miss the decomposition that ends a real window. It assumes that by-products never return, so that an uphill cycle can run, that a dose of Si or B limits itself, and that just one layer of a compound film can react in a cycle, and mixes freely. It also assumes that H and a co-reactant's own species don't crowd the precursor's, though in DFT's layers they do. Many windows rest on that, so a note gives rev-vdW-DF2's value with shared crowding where it differs. Each cycle has its own list of steps, whose choice can change a carbon-bearing precursor's growth hundreds of times, and decide whether there is any. A full layer can jam, since a step's products need their whole size in it, which can give a false lack of growth. Growth can be very sensitive to those sizes: making one residue 7% smaller cut one cycle's a hundredfold, and giving fragments that differ only in H their own sizes, in place of one, moved some onsets by over 200 K, in several functionals alike. Growth counts as the film's where it's near its composition, the precursor doesn't go on depositing with its residues, and no one foreign solid stays favoured, with over one atom a nm² of its foreign elements on the face, through all the doses (in unlimited growth, the precursor's) of the last cycle, or of most of the last ones where they swing. One usually is after some dose, so a real film may be impure. Growth doesn't count as self-limited where a longer dose of the precursor, or of a co-reactant with Al or Zn, was found to raise the deposit steeply, to several layers. All four functionals put every checked deposition from a halide, a carbonyl or RuO4 too far uphill, by about half of its enthalpy's mean size, so a lack of growth, or etching, may be false even where they agree. This model missed our pass mark against published processes (70% of each outcome right, and temperatures within 50 K, better than guessing their median and 75% in order). So did an earlier version, whose cases guided its changes. It ran at its own doses, on flat faces, and is fitted to no case, but wasn't built blind to any. Growth counted, self-limited or not, at any temperature that the paper tried, unless one foreign solid stayed favoured. The figures are rev-vdW-DF2's. Its new cases are too few for a pass. Of 6 processes that grew the metal, it grew it in 3, but all of those are just old cases with one more dose. In 6 that grew an oxide or a nitride, it grew no metal, but nothing else either. For 7 precursors, its temperatures of decomposition were a mean 219 K from the published ones (42% of the absolute temperature; +162 K with its sign), or 120 K (23%; +40 K) if their carbon can become graphite, against 85 K for guessing their median. Many of the published ones are only upper bounds, and one is disputed. On the old cases, which are no test of the changes, it grew the metal in 19 of the 24 that did (RPBE in 4, and rev-vdW-DF2 in 2 if every adsorbate crowds every other), and wrongly in 3 of the 11 that didn't. It was off by 78 K (16%; +58 K) in 18 lowest reported temperatures of growth, against 47 K for guessing, and by 267 K (50%; +255 K) in 8 of decomposition, or 126 K (24%; +37 K) with graphite, against 86 K. Temperatures outside 50 to 650 °C count as those ends, and without graphite 9 of the 15 precursors didn't decompose below 650 °C. Most of the processes that grew the metal burn the ligands of Ru, Rh or Ir, and none confirms the model's growth from a chloride, or of a silicide or an aluminide. The model also missed our pass mark on published processes for Co, Cu, Ni, Pt, W and four nitrides, with no silicide or aluminide among them. They were listed beforehand, but the model was then changed after runs on closely related cycles, and a few weren't calculated. In rev-vdW-DF2 it grew the metal in 13 of 15 that did (7 if every adsorbate crowds every other, and 4 in RPBE), though two of those were only a Cu precursor's own decomposition. The count stayed at 13 until more of nitrogen's steps were added, which made it 14, but that came after these results had been seen, so the gain is no test. It grew the metal in just 2 of 12 more that had been set aside as poorer tests. It grew a conducting nitride in 2 of 10 that did, and only from 450 °C. Of 28 that gave an oxide, another nitride or nothing, it wrongly grew the conductor in 11 (4 with that crowding), and nothing in 14. With O₂ or O₃ as the only co-reactant, all 12 processes of Co, Cu, Ni and W really gave oxides, but it gave the metal in 7. It was off by a mean 122 K (23% of the absolute temperature; +89 K with its sign) in 11 lowest reported temperatures of growth, most of all on the nitrides, against 79 K for guessing their median. In 11 temperatures of decomposition, many only bounds and none on Cu or Ni, it was off by 264 K (51%; +264 K), or 135 K (26%; +84 K) with graphite, against 66 K. Those figures count as 650 °C the 2 that didn't grow below that, and the 7 that didn't decompose (1 with graphite)."], "members": [{"member": "Al(C2H5)3", "note": "Any metal from the precursor by itself grows at this compound face's rates, though it would soon cover the face, so such growth may be false. The precursor's carbon has no sink in the model's main runs, so any that stays shuts the face, and limits the growth by assumption. A lack of deposition by the precursor alone, or a window's upper end, is therefore no sign that it's stable. In the other limit, if its carbon can also become graphite with no barrier, which may be too easy, the precursor alone first goes on depositing at 175 °C in rev-vdW-DF2. Only bare C atoms and chains become graphite, so any other fragments can jam the face, and delay that by over 100 K.", "rev-vdW-DF2": 0.0, "r²SCAN+rVV10": 0.0, "optB88-vdW": 0.0, "RPBE": 0.0}, {"member": "Al(CH3)2Cl and then H2", "note": "Any metal from the precursor by itself grows at this compound face's rates, though it would soon cover the face, so such growth may be false. The precursor's carbon has no sink in the model's main runs, so any that stays shuts the face, and limits the growth by assumption. A lack of deposition by the precursor alone, or a window's upper end, is therefore no sign that it's stable. In the other limit, if its carbon can also become graphite with no barrier, which may be too easy, the precursor alone first goes on depositing at 175 °C in rev-vdW-DF2. Only bare C atoms and chains become graphite, so any other fragments can jam the face, and delay that by over 100 K. At 325 °C in optB88-vdW, where no growth is given, Ru starts to deposit within 200 more cycles, though perhaps not as the pure film. A functional was run so long at one temperature at most, so growth may start late at others too. At 350 and 400 °C in rev-vdW-DF2; 350 °C in r²SCAN+rVV10; 350 to 375 °C in optB88-vdW the cycles don't settle, but swing, and their mean is given. Such swings need the model's uniform layer, and may not be real.", "rev-vdW-DF2": 0.0, "r²SCAN+rVV10": 0.0, "optB88-vdW": 0.0, "RPBE": 0.0}, {"member": "Al(CH3)3", "note": "Any metal from the precursor by itself grows at this compound face's rates, though it would soon cover the face, so such growth may be false. The precursor's carbon has no sink in the model's main runs, so any that stays shuts the face, and limits the growth by assumption. A lack of deposition by the precursor alone, or a window's upper end, is therefore no sign that it's stable. In the other limit, if its carbon can also become graphite with no barrier, which may be too easy, the precursor alone first goes on depositing at 175 °C in rev-vdW-DF2. Only bare C atoms and chains become graphite, so any other fragments can jam the face, and delay that by over 100 K.", "rev-vdW-DF2": 0.0, "r²SCAN+rVV10": 0.0, "optB88-vdW": 0.0, "RPBE": 0.0}, {"member": "Al(CH3)3 and then H2", "note": "Any metal from the precursor by itself grows at this compound face's rates, though it would soon cover the face, so such growth may be false. The precursor's carbon has no sink in the model's main runs, so any that stays shuts the face, and limits the growth by assumption. A lack of deposition by the precursor alone, or a window's upper end, is therefore no sign that it's stable. In the other limit, if its carbon can also become graphite with no barrier, which may be too easy, the precursor alone first goes on depositing at 175 °C in rev-vdW-DF2. Only bare C atoms and chains become graphite, so any other fragments can jam the face, and delay that by over 100 K. At 350 to 400 °C in rev-vdW-DF2; 350 to 400 °C in r²SCAN+rVV10; 350 and 400 °C in optB88-vdW the cycles don't settle, but swing, and their mean is given. Such swings need the model's uniform layer, and may not be real.", "rev-vdW-DF2": 0.0, "r²SCAN+rVV10": 0.0, "optB88-vdW": 0.0, "RPBE": 0.0}, {"member": "Al(CH3CH(CH2)CH3)3", "note": "Any metal from the precursor by itself grows at this compound face's rates, though it would soon cover the face, so such growth may be false. The precursor's carbon has no sink in the model's main runs, so any that stays shuts the face, and limits the growth by assumption. A lack of deposition by the precursor alone, or a window's upper end, is therefore no sign that it's stable. In the other limit, if its carbon can also become graphite with no barrier, which may be too easy, the precursor alone first goes on depositing at 175 °C in rev-vdW-DF2. Only bare C atoms and chains become graphite, so any other fragments can jam the face, and delay that by over 100 K. At 200 °C in rev-vdW-DF2; 225 °C in r²SCAN+rVV10; 200 °C in RPBE the cycles don't settle, but swing, and their mean is given. Such swings need the model's uniform layer, and may not be real.", "rev-vdW-DF2": 0.0, "r²SCAN+rVV10": 0.0, "optB88-vdW": 0.0, "RPBE": 0.0}, {"member": "Al(N(CH3)2)3 and then H2", "note": "Any metal from the precursor by itself grows at this compound face's rates, though it would soon cover the face, so such growth may be false. The precursor's carbon has no sink in the model's main runs, so any that stays shuts the face, and limits the growth by assumption. A lack of deposition by the precursor alone, or a window's upper end, is therefore no sign that it's stable. In the other limit, if its carbon can also become graphite with no barrier, which may be too easy, the precursor alone first goes on depositing at 175 °C in rev-vdW-DF2. Only bare C atoms and chains become graphite, so any other fragments can jam the face, and delay that by over 100 K. ", "rev-vdW-DF2": 0.0, "r²SCAN+rVV10": 0.0, "optB88-vdW": 0.0, "RPBE": 0.0}, {"member": "AlCl3 and then H2", "note": "Any metal from the precursor by itself grows at this compound face's rates, though it would soon cover the face, so such growth may be false. The precursor's carbon has no sink in the model's main runs, so any that stays shuts the face, and limits the growth by assumption. A lack of deposition by the precursor alone, or a window's upper end, is therefore no sign that it's stable. In the other limit, if its carbon can also become graphite with no barrier, which may be too easy, the precursor alone first goes on depositing at 175 °C in rev-vdW-DF2. Only bare C atoms and chains become graphite, so any other fragments can jam the face, and delay that by over 100 K.", "rev-vdW-DF2": 0.0, "r²SCAN+rVV10": 0.0, "optB88-vdW": 0.0, "RPBE": 0.0}, {"member": "AlH(CH3)2", "note": "Any metal from the precursor by itself grows at this compound face's rates, though it would soon cover the face, so such growth may be false. The precursor's carbon has no sink in the model's main runs, so any that stays shuts the face, and limits the growth by assumption. A lack of deposition by the precursor alone, or a window's upper end, is therefore no sign that it's stable. In the other limit, if its carbon can also become graphite with no barrier, which may be too easy, the precursor alone first goes on depositing at 175 °C in rev-vdW-DF2. Only bare C atoms and chains become graphite, so any other fragments can jam the face, and delay that by over 100 K.", "rev-vdW-DF2": 0.0, "r²SCAN+rVV10": 0.0, "optB88-vdW": 0.0, "RPBE": 0.0}, {"member": "AlH3(N(CH3)3)", "note": "Any metal from the precursor by itself grows at this compound face's rates, though it would soon cover the face, so such growth may be false. The precursor's carbon has no sink in the model's main runs, so any that stays shuts the face, and limits the growth by assumption. A lack of deposition by the precursor alone, or a window's upper end, is therefore no sign that it's stable. In the other limit, if its carbon can also become graphite with no barrier, which may be too easy, the precursor alone first goes on depositing at 175 °C in rev-vdW-DF2. Only bare C atoms and chains become graphite, so any other fragments can jam the face, and delay that by over 100 K. In rev-vdW-DF2 at 225 to 250 °C a dose converts or removes nearly all of the main solid in the one layer within reach, so with a deeper reach it might go on.", "rev-vdW-DF2": 0.0, "r²SCAN+rVV10": 0.0, "optB88-vdW": 0.0, "RPBE": 0.0}], "agreement": {"margin": 25.0, "all methods but RPBE": {"on_each_member's_sign": {"agree": 0, "disagree": 0, "too_close_to_tell": 9}, "on_each_pair's_order": {"agree": 0, "disagree": 0, "too_close_to_tell": 36}}, "all methods": {"on_each_member's_sign": {"agree": 0, "disagree": 0, "too_close_to_tell": 9}, "on_each_pair's_order": {"agree": 0, "disagree": 0, "too_close_to_tell": 36}}, "r²SCAN+rVV10 against rev-vdW-DF2": {"on_each_member's_sign": {"agree": 0, "disagree": 0, "too_close_to_tell": 9}, "on_each_pair's_order": {"agree": 0, "disagree": 0, "too_close_to_tell": 36}, "mean_difference": 0.0, "mean_absolute_difference_as_percent_of_the_mean_size": null, "mean_absolute_difference_in_changes_between_members_as_percent_of_their_mean_size": null}, "optB88-vdW against rev-vdW-DF2": {"on_each_member's_sign": {"agree": 0, "disagree": 0, "too_close_to_tell": 9}, "on_each_pair's_order": {"agree": 0, "disagree": 0, "too_close_to_tell": 36}, "mean_difference": 0.0, "mean_absolute_difference_as_percent_of_the_mean_size": null, "mean_absolute_difference_in_changes_between_members_as_percent_of_their_mean_size": null}, "RPBE against rev-vdW-DF2": {"on_each_member's_sign": {"agree": 0, "disagree": 0, "too_close_to_tell": 9}, "on_each_pair's_order": {"agree": 0, "disagree": 0, "too_close_to_tell": 36}, "mean_difference": 0.0, "mean_absolute_difference_as_percent_of_the_mean_size": null, "mean_absolute_difference_in_changes_between_members_as_percent_of_their_mean_size": null}}}]}